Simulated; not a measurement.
{"series": "Paramagnetic Tc on a site of a group-IV crystal, at the charge 0, with S = 1/2", "what_changes": "the host or the site, and with them perhaps the atom that holds the spin", "about": "These values are gathered from the members' own records, and the series may have further members that aren't given here. A pair of members is compared in the methods that have both. The methods disagree on it if two put it in opposite orders, each by more than any stated margin, and it's otherwise too close to tell if one is within that margin. Signs are counted likewise. A percentage is null where the mean size is within the margin. Agreement between methods doesn't show that they're right.", "quantities": [{"quantity": "the isotropic hyperfine coupling of ⁹⁹Tc, in MHz", "methods_and_checks": ["These are calculated by DFT in VASP, in HSE06, a dielectric-dependent PBE0, r²SCAN and PBEsol, all at HSE06's static structure, with no spin–orbit coupling. Even in the hybrids, a small isotropic part can be off by tens of per cent or more for that reason, as each record's tests on radicals show. Each cell has one k-point. For the same spin density a coupling goes as 1/S. Against measured couplings, HSE06's median error in size was 7% for nuclei other than transition-metal guests' own, which passed our check, and 39% for those, which missed it: d³ and d⁵ ions were too small, and the d⁷ and d⁸ ions of Co, Ni and Cu too large."], "members": [{"member": "Tc_C(0) in diamond", "HSE06": -197.0, "DD-PBE0": -191.0, "r²SCAN": -186.0, "PBEsol": -118.0}, {"member": "Tc_Si(0) in 4H-SiC", "note": "on the quasi-cubic site of Si", "HSE06": -236.0, "DD-PBE0": -223.0, "r²SCAN": -220.0, "PBEsol": -150.0}, {"member": "Tc_Si(0) in SiGe, ordered as zinc blende (the real alloy is random)", "note": "no value for PBEsol, whose state differs from HSE06's", "HSE06": -198.0, "DD-PBE0": -145.0, "r²SCAN": -164.0}, {"member": "Tc_Si(0) in silicon", "note": "no value for PBEsol, whose state differs from HSE06's", "HSE06": -159.0, "DD-PBE0": -125.0, "r²SCAN": -122.0}], "agreement": {"margin": 1.0, "all methods": {"on_each_member's_sign": {"agree": 4, "disagree": 0}, "on_each_pair's_order": {"agree": 5, "disagree": 0, "too_close_to_tell": 1}}, "DD-PBE0 against HSE06": {"on_each_member's_sign": {"agree": 4, "disagree": 0}, "on_each_pair's_order": {"agree": 5, "disagree": 0, "too_close_to_tell": 1}, "mean_difference": 26.5, "mean_absolute_difference_as_percent_of_the_mean_size": 13.4, "mean_absolute_difference_in_changes_between_members_as_percent_of_their_mean_size": 69.8}, "r²SCAN against HSE06": {"on_each_member's_sign": {"agree": 4, "disagree": 0}, "on_each_pair's_order": {"agree": 5, "disagree": 0, "too_close_to_tell": 1}, "mean_difference": 24.5, "mean_absolute_difference_as_percent_of_the_mean_size": 12.4, "mean_absolute_difference_in_changes_between_members_as_percent_of_their_mean_size": 41.4}, "PBEsol against HSE06": {"on_each_member's_sign": {"agree": 2, "disagree": 0}, "on_each_pair's_order": {"agree": 1, "disagree": 0}, "mean_difference": 82.5, "mean_absolute_difference_as_percent_of_the_mean_size": 38.1, "mean_absolute_difference_in_changes_between_members_as_percent_of_their_mean_size": 17.9}}}, {"quantity": "the net spin in the space that is nearer to the guest than to any other atom, in electrons", "methods_and_checks": ["These are calculated by DFT in VASP, in HSE06, a dielectric-dependent PBE0, r²SCAN and PBEsol, all at HSE06's static structure, with no spin–orbit coupling. Even in the hybrids, a small isotropic part can be off by tens of per cent or more for that reason, as each record's tests on radicals show. Each cell has one k-point. For the same spin density a coupling goes as 1/S. Against measured couplings, HSE06's median error in size was 7% for nuclei other than transition-metal guests' own, which passed our check, and 39% for those, which missed it: d³ and d⁵ ions were too small, and the d⁷ and d⁸ ions of Co, Ni and Cu too large."], "members": [{"member": "Tc_C(0) in diamond", "HSE06": 0.782, "DD-PBE0": 0.769, "r²SCAN": 0.763, "PBEsol": 0.724}, {"member": "Tc_Si(0) in 4H-SiC", "note": "on the quasi-cubic site of Si", "HSE06": 0.828, "DD-PBE0": 0.8, "r²SCAN": 0.797, "PBEsol": 0.731}, {"member": "Tc_Si(0) in SiGe, ordered as zinc blende (the real alloy is random)", "note": "no value for PBEsol, whose state differs from HSE06's", "HSE06": 1.082, "DD-PBE0": 0.948, "r²SCAN": 1.0}, {"member": "Tc_Si(0) in silicon", "note": "no value for PBEsol, whose state differs from HSE06's", "HSE06": 0.979, "DD-PBE0": 0.861, "r²SCAN": 0.895}], "agreement": {"margin": 0.02, "all methods": {"on_each_member's_sign": {"agree": 4, "disagree": 0}, "on_each_pair's_order": {"agree": 5, "disagree": 0, "too_close_to_tell": 1}}, "DD-PBE0 against HSE06": {"on_each_member's_sign": {"agree": 4, "disagree": 0}, "on_each_pair's_order": {"agree": 6, "disagree": 0}, "mean_difference": -0.0733, "mean_absolute_difference_as_percent_of_the_mean_size": 8.0, "mean_absolute_difference_in_changes_between_members_as_percent_of_their_mean_size": 43.1}, "r²SCAN against HSE06": {"on_each_member's_sign": {"agree": 4, "disagree": 0}, "on_each_pair's_order": {"agree": 6, "disagree": 0}, "mean_difference": -0.054, "mean_absolute_difference_as_percent_of_the_mean_size": 5.9, "mean_absolute_difference_in_changes_between_members_as_percent_of_their_mean_size": 23.4}, "PBEsol against HSE06": {"on_each_member's_sign": {"agree": 2, "disagree": 0}, "on_each_pair's_order": {"agree": 0, "disagree": 0, "too_close_to_tell": 1}, "mean_difference": -0.0775, "mean_absolute_difference_as_percent_of_the_mean_size": 9.6, "mean_absolute_difference_in_changes_between_members_as_percent_of_their_mean_size": 84.8}}}]}